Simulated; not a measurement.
{"formula": "Fr2NaAs", "space_group": "P6_3/mmc", "property": "Bader charges", "method": {"name": "r²SCAN+rVV10, with Bader's analysis of the density", "program": "our DFT code", "known_error": "In our tests on over 100 crystals, our DFT code's and VASP's mean charges of an element differed by 0.01 e in the median, and by about 0.3 e at most, in perchlorates, where our DFT code's match a calculation with all the electrons."}, "notes": ["A Bader charge is not an oxidation state: in a salt it's usually smaller, and in an alloy it also counts how the atoms share the space.", "Our own script averages the atoms' charges, and gives any maximum of the density on a bond between two like atoms of a non-metal or metalloid to those atoms.", "The values leave out spin–orbit coupling.", "The remaining notes are on the crystal's structure and ground state.", "Nearly all the compounds of Fr from which the hull is built are copies of like elements' compounds, so a missing competing phase is likelier than usual.", "The ground state's two gaps alone don't show whether spin–orbit coupling has inverted the bands."], "caution": "The crystal's structure or ground state is in some doubt; see the notes after the results.", "structure": {"cell": {"a": 5.291, "c": 14.299}, "sites": [["Fr", "4f", "1/3", "2/3", 0.601], ["Na", "2b", 0, 0, 0.25], ["As", "2c", "1/3", "2/3", 0.25]], "relaxed_in": "r²SCAN+rVV10", "starting_structure": "a guess, made by putting other elements into another crystal's structure, with its cell estimated from like compounds, by learned potentials and a fit to DFT's volumes"}, "values": {"mean_charges_e": {"Fr": 0.57, "Na": 0.76, "As": -1.9}, "mean_basin_volumes_Å3": {"Fr": 51.6, "Na": 12.3, "As": 56.0}}, "ground_state": {"method": "r²SCAN+rVV10", "program": "our DFT code", "energy_above_hull_meV_per_atom": 3, "magnetic_order": "none"}, "notes_on_the_results": {"notes": ["The remaining notes are on the crystal's structure and ground state.", "In r²SCAN+rVV10, a gap as narrow as this crystal's is often half the real one, or less."]}, "run_times": {"this_property": ["Our DFT code, r²SCAN+rVV10 single point with Bader charges (8 atoms, 147 k-points): 34 s on 4 vCPUs (Intel Xeon)."]}}